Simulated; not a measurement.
{"reaction": "WO(OH)2F2 + H2O → WO(OH)3F + HF", "what": "Protolysis in the gas: the OH of H2O takes the place of F on W, and that leaves with its H.", "about": "One reaction of two uncharged molecules in the gas. The first is a precursor for atomic layer or chemical vapour deposition, a fragment of one or the product of its earlier exchanges, and the other a co-reactant, etchant, by-product or radical that it may meet. Such reactions run where doses overlap, and are only analogues of those on a surface. The reaction was listed by rule, so the same pair may react faster in another way, and its molecules may never have been made. Each is taken as a monomer, though some, such as BH3 and many of Al's, dimerise. Formulas show which atoms are joined, and no multiple bonds.", "method": {"program": "PySCF 2.15.1, in Gaussian basis sets with density fitting. Elements beyond Kr have scalar-relativistic core potentials, and lighter ones no relativity.", "search": "The learned potential OrbMol-v2 searched each molecule's shapes, conformers and spins. It sought the path from random guesses with the bonds half made, and by drawing the free molecules together, and followed each saddle down on both sides. Isomers of one complex are taken to interconvert freely.", "structures": "The lowest few forms of each molecule and the lowest path's saddles were relaxed in ωB97X-D3(BJ), in def2-TZVP with def2-SVP on C and H. So were that path's intermediates, and the reactants' complex and the deepest one where the potential binds them by over 34 kJ/mol, in one whole spin. That functional also gave the harmonic vibrations (by finite differences), the dipoles, the Mayer bond orders and the Hirshfeld charges, whose free atoms are spherical, spin-restricted Hartree–Fock ones.", "energies": "Single points on those structures in def2-TZVPD, with no counterpoise correction. ωB97M-V is the main method, and each molecule has the spin that is lowest in it. Open shells are unrestricted, and so is a singlet saddle, pair's complex or molecule with a partly filled d shell, where ωB97X-D3(BJ) finds that lower. Those states were tested for stability only in that functional, from which the others start. The d⁰ molecules of Cr, Ru and Os were tested too, unless a doubt says otherwise, but are taken as open shells only where all four functionals prefer that by 8 kJ/mol or more, since exact exchange favours it. Other singlet molecules are restricted and untested. r²SCAN has no exact exchange, and usually puts barriers too low. Spin–orbit coupling is left out, but for the levels of free O, OH and halogen atoms, which are from separate first-order PBE0 runs in our DFT code.", "CCSD(T)": "On restricted Hartree–Fock orbitals with a frozen core, in def2-TZVPP, plus MP2's change on going to def2-QZVPP. It isn't extrapolated to a complete basis. Transition metals' outer s and p shells, and the d shells of Ga to Br and In to I, are correlated in these valence bases with no counterpoise correction, which overbinds their saddles and complexes (by up to 26 kJ/mol, or 39%, in a few tests in MP2).", "thermal_terms": "Ideal gases at 1 bar, of rigid rotors with unscaled harmonic vibrations, each in one conformer. The entropy of modes under about 100 cm⁻¹ is damped by Grimme's formula. All the methods share these terms.", "rates": "Transition-state theory from the free reactants over each saddle, with Eckart's tunnelling. That is in series with their meeting, as hard spheres 5 Å across, and with the products' parting, by detailed balance with such a meeting (or for a single product, with its falling apart at kT/h). They're forward rates, in the limit of high pressure, with any complex in a steady state. An error of 10 kJ/mol changes one eightfold at 300 °C. The shared entropies' error can be tenfold too, and isn't in the spread."}, "known_errors": ["Against measurements on small molecules, ωB97M-V missed three of our five marks. Its reaction enthalpies are off by 7 kJ/mol on average (8%) in 27 cases with no transition metal, which passed, and by 20 (24%) in 14 with one, which missed. Its 16 rates of abstraction are off threefold on average, which passed. Its 12 other rates are off twentyfold, and their changes between like cases by 106%, which missed. The worst are its only two of transition metals: Ti(NMe2)4 with NH3 is ten million times too slow, for no known reason, and Fe(CO)4 with H2, which changes spin, 20,000 times too fast. Its 20 activation energies are off by 7 kJ/mol (42%), which missed. In that order CCSD(T), which lacks that Ti case, is off by 6%, 16%, elevenfold, eightfold and 21%. Four more cases have no calculated rate. Nearly all the rates are of silanes and germanes, and none is of Mo, W, Ru, Rh or Ir, nor of an exchange between centres, a silylation, an addition to an oxo or a transfer of O.", "In 47 random cases with a rate, most of them small, a separate search from other random starts gave one over ten times higher in 1 (2%), by 300,000 times, and over ten times lower in 2.", "DFT refines only the potential's lowest saddle for a stage, unless that fails. "], "molecules": {"WO(OH)2F2": {"spin": "singlet", "reacting_bonds": ["W–F 1.88 Å, order 0.94"], "charges_e": ["W +0.94"], "dipole_D": 3.15, "symmetry_number": 1}, "H2O": {"spin": "singlet", "reacting_bonds": ["H–O 0.96 Å, order 1.00"], "dipole_D": 2.05, "symmetry_number": 2}, "WO(OH)3F": {"spin": "singlet", "reacting_bonds": ["W–O 1.90 Å, order 1.09"], "charges_e": ["W +0.91"], "dipole_D": 3.08, "symmetry_number": 1}, "HF": {"spin": "singlet", "reacting_bonds": ["H–F 0.93 Å, order 0.97"], "dipole_D": 1.9, "symmetry_number": 1}}, "reaction_enthalpy_at_298_K_kJ_mol": {"ωB97M-V": 28.0, "PW6B95-D3(BJ)": 27.7, "PBE0-D3(BJ)": 26.6, "r²SCAN-D4": 31.4, "CCSD(T)": 23.7, "range": "7.7 kJ/mol, 28% of their mean size", "signs": "agree"}, "of_which_zero_point_kJ_mol": -2.0, "reaction_entropy_at_298_K_J_mol_K": -14.7, "ωB97M-V_reaction_free_energy_at_1_bar_kJ_mol": {"100 °C": 33.4, "200 °C": 34.6, "300 °C": 35.7, "400 °C": 36.6}, "paths": [{"whole_spin": "singlet", "tries": 312, "path": "The lowest found. A lower one may exist.", "stages": [{"saddle_between": "the reactants' complex and the products' complex, by descents in DFT", "imaginary_mode_cm-1": "426i", "enthalpy_over_the_free_reactants_at_298_K_kJ_mol": {"ωB97M-V": -2.2, "PW6B95-D3(BJ)": 1.4, "PBE0-D3(BJ)": -3.2, "r²SCAN-D4": -10.3, "CCSD(T)": -2.8, "range": "11.7 kJ/mol, of values near zero", "signs": "too near zero to tell"}, "of_which_zero_point_kJ_mol": 3.0, "entropy_at_298_K_J_mol_K": -168.4, "parting": ["W–F 2.34 Å, order 0.29", "H–O 1.24 Å, order 0.46"], "forming": ["W–O 2.08 Å, order 0.68", "H–F 1.14 Å, order 0.51"], "charge_on_the_first_reactants_atoms_e": -0.06, "structure_Å": "W 0.00 0.00 0.00; F 0.96 -0.76 1.45; F -0.10 1.80 1.50; O -0.67 1.36 -1.10; H -0.84 2.24 -0.76; O -1.62 -0.56 0.74; H -1.95 -0.15 1.55; O 0.32 -1.14 -1.18; O 1.64 1.26 0.14; H 2.39 0.84 0.58; H 0.92 1.79 1.00"}], "lowest_complexes_found": [{"what": "the reactants' complex", "enthalpy_over_the_free_reactants_at_298_K_kJ_mol": {"ωB97M-V": -63.5, "PW6B95-D3(BJ)": -58.1, "PBE0-D3(BJ)": -56.8, "r²SCAN-D4": -61.7, "range": "6.7 kJ/mol, 11% of their mean size", "signs": "agree"}, "entropy_at_298_K_J_mol_K": -140.3, "parting": ["W–F 1.90 Å, order 0.94", "H–O 0.97 Å, order 0.96"], "forming": ["W–O 2.42 Å, order 0.26", "H–F 2.64 Å, order 0.00"], "charge_on_the_first_reactants_atoms_e": -0.2}]}], "rates": {"°C": [100, 200, 300, 400], "log10_rate_constant_cm3_per_molecule_and_s": {"ωB97M-V": [-14.9, -14.8, -14.7, -14.6], "PW6B95-D3(BJ)": [-15.4, -15.2, -15.0, -14.9], "PBE0-D3(BJ)": [-14.8, -14.7, -14.6, -14.5], "r²SCAN-D4": [-14.5, -14.0, -14.0, -13.9], "CCSD(T)": [-14.8, -14.7, -14.6, -14.5], "range": [0.9, 1.2, 1.0, 1.0]}, "ωB97M-V_log10_chance_per_collision": [-5.7, -5.6, -5.5, -5.4], "ωB97M-V_limited_at_300_°C_by": "a saddle", "ωB97M-V_tunnelling_factor_at_the_highest_saddle": [1.0, 1.0, 1.0, 1.0]}, "run_times": ["search over shapes, conformers and spins, with the learned potential OrbMol-v2, 4 runs (2 to 9 atoms): 12 to 41 s each on 4 vCPUs (AMD EPYC, Intel Xeon).", "ωB97X-D3(BJ) relaxations and vibrations, and single points in four functionals, in PySCF, 2 runs (8 to 9 atoms): 736 to 1,008 s each on 8 vCPUs (AMD EPYC, Intel Xeon).", "ωB97X-D3(BJ) relaxations and vibrations, and single points in four functionals, in PySCF, 2 runs (2 to 3 atoms): 10 to 18 s each on 4 vCPUs (AMD EPYC).", "search for a reaction's path, with the learned potential OrbMol-v2, 2 runs (11 atoms): 228 to 392 s each on 16 vCPUs (Intel Xeon).", "ωB97X-D3(BJ) saddle search and vibrations, and single points in four functionals, in PySCF (11 atoms): 2,009 s on 8 vCPUs (Intel Xeon).", "ωB97X-D3(BJ) relaxation of a complex, its vibrations, and single points in four functionals, in PySCF (11 atoms): 921 s on 8 vCPUs (Intel Xeon).", "CCSD(T) in a triple-zeta basis, and MP2 in that and a quadruple-zeta one, in PySCF, 2 runs (9 to 11 atoms): 730 to 1,809 s each on 16 vCPUs (AMD EPYC, Intel Xeon).", "CCSD(T) in a triple-zeta basis, and MP2 in that and a quadruple-zeta one, in PySCF (8 atoms): 1,023 s on 8 vCPUs (Intel Xeon).", "CCSD(T) in a triple-zeta basis, and MP2 in that and a quadruple-zeta one, in PySCF, 2 runs (2 to 3 atoms): 4 to 5 s each on 4 vCPUs (AMD EPYC)."]}